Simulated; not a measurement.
{"series": "Light impurities in Fe, at vacancies", "what_changes": "the guest", "about": "These values are gathered from the members' own records, and the series may have further members that aren't given here. A pair of members is compared in the methods that have both. The methods disagree on it if two put it in opposite orders, each by more than any stated margin, and it's otherwise too close to tell if one is within that margin. Signs are counted likewise. A percentage is null where the mean size is within the margin. Agreement between methods doesn't show that they're right.", "quantities": [{"quantity": "the static solution energy from the guest's element, with the removed atom going to its own pure element, in eV", "methods_and_checks": [{"for": ["H"], "about": "Calculated in VASP, in an ideal crystal, at RPBE's structures, which began from learned potentials' searches. The other methods are single points. A check against measurements of hydrogen in metals met our marks for the heats of solution, solubilities and vacancies' binding or dissociation energies."}, {"for": ["B", "C", "N"], "about": "Calculated in VASP, in an ideal crystal, at RPBE's structures, which began from learned potentials' searches. The other methods are single points. A check against measurements of B, C, N or O in metals missed our marks for the heats of solution."}, {"for": ["Cl"], "about": "Calculated in VASP, in an ideal crystal, at RPBE's structures, which began from learned potentials' searches. The other methods are single points. We found no sound measurement for this sort of guest and host, so these values are unchecked."}], "members": [{"member": "H", "note": "The guest's element is taken as H₂ gas.", "RPBE": 1.78, "r²SCAN": 1.68, "PBEsol": 1.86}, {"member": "B", "note": "The guest's element is taken as α-rhombohedral B.", "RPBE": 0.65, "r²SCAN": 0.73, "PBEsol": 0.62}, {"member": "C", "note": "The guest's element is taken as diamond, which is not its standard state.", "RPBE": 2.05, "r²SCAN": 2.29, "PBEsol": 2.25}, {"member": "N", "note": "The guest's element is taken as N₂ gas.", "RPBE": 1.62, "r²SCAN": 1.38, "PBEsol": 1.22}, {"member": "Cl", "note": "The guest's element is taken as Cl₂ gas. Its own record lists a doubt.", "RPBE": 2.65, "r²SCAN": 1.57, "PBEsol": 2.32}], "agreement": {"margin": 0.03, "all methods": {"on_each_member's_sign": {"agree": 5, "disagree": 0}, "on_each_pair's_order": {"agree": 8, "disagree": 2}}, "r²SCAN against RPBE": {"on_each_member's_sign": {"agree": 5, "disagree": 0}, "on_each_pair's_order": {"agree": 8, "disagree": 2}, "mean_difference": -0.22, "mean_absolute_difference_as_percent_of_the_mean_size": 19.9, "mean_absolute_difference_in_changes_between_members_as_percent_of_their_mean_size": 66.8}, "PBEsol against RPBE": {"on_each_member's_sign": {"agree": 5, "disagree": 0}, "on_each_pair's_order": {"agree": 10, "disagree": 0}, "mean_difference": -0.096, "mean_absolute_difference_as_percent_of_the_mean_size": 11.9, "mean_absolute_difference_in_changes_between_members_as_percent_of_their_mean_size": 36.3}}}, {"quantity": "the static binding energy of an interstitial guest to the vacancy, positive where they attract, in eV", "methods_and_checks": [{"for": ["H"], "about": "Calculated in VASP, in an ideal crystal, at RPBE's structures, which began from learned potentials' searches. The other methods are single points. A check against measurements of hydrogen in metals met our marks for the heats of solution, solubilities and vacancies' binding or dissociation energies."}, {"for": ["B", "C", "N"], "about": "Calculated in VASP, in an ideal crystal, at RPBE's structures, which began from learned potentials' searches. The other methods are single points. A check against measurements of B, C, N or O in metals missed our marks for the heats of solution."}, {"for": ["Cl"], "about": "Calculated in VASP, in an ideal crystal, at RPBE's structures, which began from learned potentials' searches. The other methods are single points. We found no sound measurement for this sort of guest and host, so these values are unchecked."}], "members": [{"member": "H", "RPBE": 0.5, "r²SCAN": 0.45, "PBEsol": 0.72}, {"member": "B", "RPBE": 2.08, "r²SCAN": 2.04, "PBEsol": 2.87}, {"member": "C", "RPBE": 0.46, "r²SCAN": 0.27, "PBEsol": 1.01}, {"member": "N", "RPBE": 0.71, "r²SCAN": 0.38, "PBEsol": 1.19}, {"member": "Cl", "note": "Its own record lists a doubt.", "RPBE": 4.13, "r²SCAN": 4.25, "PBEsol": 4.75}], "agreement": {"margin": 0.03, "all methods": {"on_each_member's_sign": {"agree": 5, "disagree": 0}, "on_each_pair's_order": {"agree": 8, "disagree": 2}}, "r²SCAN against RPBE": {"on_each_member's_sign": {"agree": 5, "disagree": 0}, "on_each_pair's_order": {"agree": 9, "disagree": 1}, "mean_difference": -0.098, "mean_absolute_difference_as_percent_of_the_mean_size": 9.3, "mean_absolute_difference_in_changes_between_members_as_percent_of_their_mean_size": 11.8}, "PBEsol against RPBE": {"on_each_member's_sign": {"agree": 5, "disagree": 0}, "on_each_pair's_order": {"agree": 9, "disagree": 1}, "mean_difference": 0.532, "mean_absolute_difference_as_percent_of_the_mean_size": 33.8, "mean_absolute_difference_in_changes_between_members_as_percent_of_their_mean_size": 14.3}}}]}